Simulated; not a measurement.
{"material": "R-3m B(01-12) on I4₁/a HfGeO₄(001)", "family": "junctions of semiconductors and insulators", "design": {"substrate": "HfGeO4", "film": "B", "fit": 1}, "method": "One abrupt interface between two stoichiometric slabs in vacuum, at 0 K, with the film strained to the substrate. Indices are on the axes of each space group's standard setting. Each crystal was relaxed beforehand in r²SCAN+rVV10 in VASP. The learned potential PET-MAD ranked its faces and endings, and with D3 chose the arrangement, and but for magnetic metals and some other magnets set the film's thinning and inner displacements and each slab's far face, which DFT holds as they are. r²SCAN+rVV10 in our DFT code (PAW, 480 eV, dipole correction) relaxed up to 6 Å on each side of the interface, and the same atoms of each slab alone, for up to three pairs of endings. The values are those of the pair with the highest work of separation less the cost of its two cuts, which is the potential's less what the bare slabs gain in DFT. Band edges are those of the unstrained bulk crystals in HSE06, plus any spin–orbit shift from r²SCAN in VASP, lined up by the atoms' potentials in each slab's middle, and followed to the interface along any field there.", "check_against_measurements": {"summary": "The valence offsets were compared with published measurements on 103 pairs, whatever face was measured, and the conduction offsets on 40, many of them derived from measured gaps. They were 0.91 and 0.93 eV off (root mean square). Half of the valence offsets were within 0.38 eV, but 19 missed by over 1 eV, and the worst by 3.9 eV. Sorted afterwards, those with a face that is said to be made neutral by a partly filled plane, or with a warning of a field, did no better than predicting no change, and those with a gap of over 6 eV were about 1.2 eV off. The work and the dipole are unchecked. About a fifth of the library was added after this comparison: most of its magnets, ordered alloys and semimetals, every crystal of over 24 atoms, and those with Pr, Nd or a noble gas.", "properties": {"valence offset": {"bar": "missed, with a mean error in a change of 0.92 eV, against a bar of 0.35 and 1.76 for predicting no change", "least_change_taken_as_resolved": "0.95 eV"}, "conduction offset": {"bar": "missed, with a mean error in a change of 0.70 eV, against a bar of 0.35 and 1.42 for predicting no change", "least_change_taken_as_resolved": "0.95 eV"}}}, "known_limit": "Our DFT code often warns that a k-mesh, which is shifted off Γ, lacks the crystal's symmetry. For 107 bulk crystals with that warning, the HSE06 gaps were within 0.1 eV of VASP's. Its effect on the slabs is untested.", "warnings": ["Nothing tests how far the two crystals would react in time, or whether this interface could be grown. Other faces, endings or oxygen contents can give very different values."], "substrate": {"formula": "HfGeO4", "space_group": "I4_1/a", "lattice_lengths_A": [4.846, 4.846, 10.453], "face": "(001)", "cells_in_the_ending": 1, "outer_planes_before_relaxing": "O₂, HfGe at 0.9 Å, O₂ at 1.7 Å, O₂ at 2.6 Å", "on_the_relaxed_bare_face": "each element's outermost atom lies at a depth of 0.0 Å for O, 0.7 Å for Ge and 1.0 Å for Hf", "hse06_gap_eV": 6.24, "r2scan_rvv10_gap_without_spin_orbit_coupling_eV": 5.04, "spin_orbit_coupling_included": true, "bare_ionisation_energy_eV": 8.93, "bare_electron_affinity_eV": 2.69}, "film": {"formula": "B", "space_group": "R-3m", "lattice_lengths_A": [4.896, 4.896, 12.508], "face": "(01-12)", "cells_in_the_ending": 1, "outer_planes_before_relaxing": "B, B₂ at 0.4 Å, B₂ at 1.0 Å, B₂ at 1.6 Å", "note": "The lattice lengths are the unstrained crystal's, and the bare levels the strained film's.", "hse06_gap_eV": 2.05, "r2scan_rvv10_gap_without_spin_orbit_coupling_eV": 1.59, "spin_orbit_coupling_included": false, "bare_ionisation_energy_eV": 5.25, "bare_electron_affinity_eV": 3.19}, "fit": "1 cell of B(01-12) on 1 of HfGeO₄(001), with [2-1-10] along [100], in 23.5 Å² and 102 atoms; the film is strained by −1.0% and −3.8% in the plane and +0.9% along its normal", "values": {"valence_offset_eV": 4.57, "conduction_offset_eV": 0.38, "work_of_separation_J_per_m2": 3.54, "shortest_distance_across_A": 1.44, "interface_dipole_eV": 0.89, "alignment": "staggered (type II), with the lower conduction edge in HfGeO₄ and the higher valence edge in B"}, "standard_errors": {}, "definitions": {"valence_offset_eV": "The film's valence edge less the substrate's.", "conduction_offset_eV": "The film's conduction edge less the substrate's.", "work_of_separation_J_per_m2": "The energy to part the interface into two relaxed slabs, with the film still strained.", "shortest_distance_across_A": "The shortest distance between an atom of the substrate and one of the film.", "interface_dipole_eV": "How far joining raises the film's levels against the substrate's, from where a common vacuum level puts them."}, "search": ["the learned potential PET-MAD, with D3's dispersion, relaxed 32 placings, and has a work of separation of 3.94 J/m² for this one", "HfGeO₄ ends, before relaxing and in one cell of its face, in O₂, HfGe at 0.9 Å, O₂ at 1.7 Å, O₂ at 2.6 Å", "B ends, before relaxing and in one cell of its face, in B, B₂ at 0.4 Å, B₂ at 1.0 Å, B₂ at 1.6 Å"], "other_endings": [], "bonding": "shortest distance across 1.44 Å (B–O, the film's atom first); contacts within 1.17 times their covalent radii and 0.7 Å of both atoms' shortest: B–O 8.5 per nm² at 1.44–1.46 Å, B–Ge 4.3 per nm² at 2.12 Å", "structure": {"cell_A": [[4.846, 0.0, 0.0], [0.0, 4.846, 0.0], [0.0, 0.0, 50.4]], "symbols": "O O Hf Ge O O O O Hf Ge O O O O Hf Ge O O O O Hf Ge O O O O Hf Ge O O O O Hf Ge O O O O Hf Ge O O B B B B B B B B B B B B B B B B B B B B B B B B B B B B B B B B B B B B B B B B B B B B B B B B B B B B B B B B B B B B", "substrate_atoms": 42, "positions_from_the_learned_potential_A": [[3.8, 3.6, 7.34], [1.05, 1.24, 7.34], [2.42, 2.42, 8.32], [0.0, 4.84, 8.06], [3.6, 0.88, 9.01], [1.24, 3.97, 9.01], [1.32, 1.58, 10.03], [3.52, 3.27, 10.03], [2.42, 4.84, 10.84], [4.85, 2.42, 10.85], [0.84, 3.73, 11.7], [4.0, 1.12, 11.7], [1.58, 1.12, 12.61], [3.26, 3.72, 12.61], [0.0, 0.0, 13.48], [2.42, 2.42, 13.48], [1.12, 3.26, 14.34], [3.72, 1.58, 14.34], [3.72, 4.01, 15.23], [1.12, 0.84, 15.23], [0.0, 2.42, 16.09], [2.42, 0.0, 16.09], [3.26, 1.3, 16.95], [1.58, 3.54, 16.95], [4.01, 3.54, 17.84], [0.84, 1.3, 17.84], [2.42, 2.42, 18.7], [0.0, 0.0, 18.7], [3.56, 0.85, 19.58], [1.29, 4.01, 19.59], [1.34, 1.6, 20.58], [3.54, 3.29, 20.45], [2.46, 4.81, 21.33], [0.01, 2.48, 21.31], [0.75, 3.87, 22.13], [3.92, 1.24, 22.14], [1.45, 1.51, 23.6], [3.06, 3.84, 23.23], [4.82, 0.17, 23.71], [2.35, 2.77, 24.6], [0.48, 3.52, 25.03], [3.67, 1.36, 24.83], [3.82, 4.58, 43.06], [3.01, 1.08, 42.67], [4.64, 1.08, 42.67], [2.27, 4.46, 42.14], [0.53, 4.46, 42.14], [3.83, 3.6, 41.68], [3.82, 2.02, 41.55], [0.44, 1.11, 41.08], [2.36, 1.11, 41.08], [4.69, 4.43, 40.45], [2.96, 4.42, 40.45], [3.83, 1.06, 40.07], [1.4, 2.02, 39.65], [0.53, 3.5, 39.26], [2.27, 3.5, 39.26], [4.81, 1.94, 38.62], [2.85, 1.94, 38.62], [1.4, 1.03, 38.18], [1.4, 4.27, 38.02], [2.84, 3.37, 37.58], [4.8, 3.37, 37.58], [2.27, 1.82, 36.93], [0.54, 1.83, 36.92], [1.41, 3.31, 36.55], [3.82, 4.28, 36.11], [2.96, 0.93, 35.73], [4.69, 0.92, 35.73], [2.39, 4.23, 35.07], [0.42, 4.22, 35.08], [3.82, 3.32, 34.64], [3.83, 1.71, 34.48], [0.41, 0.81, 34.04], [2.38, 0.81, 34.03], [4.69, 4.11, 33.38], [2.96, 4.12, 33.38], [3.83, 0.76, 33.01], [1.39, 1.73, 32.56], [0.54, 3.22, 32.19], [2.27, 3.21, 32.19], [4.81, 1.67, 31.53], [2.85, 1.67, 31.54], [1.4, 0.77, 31.1], [1.4, 4.0, 30.93], [2.84, 3.09, 30.5], [4.81, 3.09, 30.5], [2.27, 1.53, 29.86], [0.54, 1.54, 29.86], [1.41, 3.02, 29.46], [3.83, 3.96, 29.04], [2.96, 0.6, 28.71], [4.67, 0.6, 28.7], [2.39, 3.91, 28.0], [0.42, 3.94, 28.0], [3.84, 3.04, 27.52], [3.81, 1.44, 27.51], [0.49, 0.6, 27.07], [2.27, 0.54, 27.06], [4.71, 3.97, 26.26], [2.94, 3.86, 26.3], [3.72, 0.61, 26.04]], "relaxed_positions_A": [[3.8, 3.6, 7.34], [1.05, 1.24, 7.34], [2.42, 2.42, 8.32], [0.0, 4.84, 8.06], [3.6, 0.88, 9.01], [1.24, 3.97, 9.01], [1.32, 1.58, 10.03], [3.52, 3.27, 10.03], [2.42, 4.84, 10.84], [4.85, 2.42, 10.85], [0.84, 3.73, 11.7], [4.0, 1.12, 11.7], [1.58, 1.12, 12.61], [3.26, 3.72, 12.61], [0.0, 0.0, 13.48], [2.42, 2.42, 13.48], [1.12, 3.26, 14.34], [3.72, 1.58, 14.34], [3.72, 4.01, 15.23], [1.12, 0.84, 15.23], [0.0, 2.42, 16.09], [2.42, 0.0, 16.09], [3.26, 1.3, 16.95], [1.58, 3.54, 16.95], [4.01, 3.54, 17.84], [0.84, 1.3, 17.84], [2.42, 2.42, 18.7], [0.0, 0.0, 18.7], [3.55, 0.85, 19.56], [1.3, 4.01, 19.56], [1.33, 1.6, 20.54], [3.55, 3.29, 20.44], [2.45, 4.82, 21.34], [0.0, 2.47, 21.32], [0.74, 3.87, 22.11], [3.93, 1.22, 22.13], [1.45, 1.49, 23.51], [3.07, 3.84, 23.19], [4.83, 0.16, 23.74], [2.33, 2.76, 24.56], [0.49, 3.45, 24.98], [3.64, 1.35, 24.78], [3.82, 4.53, 43.07], [3.01, 1.03, 42.68], [4.64, 1.03, 42.68], [2.27, 4.41, 42.14], [0.53, 4.41, 42.15], [3.83, 3.55, 41.69], [3.83, 1.97, 41.55], [0.44, 1.06, 41.09], [2.36, 1.06, 41.09], [4.69, 4.37, 40.46], [2.96, 4.37, 40.46], [3.83, 1.01, 40.08], [1.4, 1.97, 39.65], [0.53, 3.45, 39.27], [2.27, 3.45, 39.27], [4.81, 1.89, 38.62], [2.85, 1.88, 38.63], [1.4, 0.98, 38.19], [1.4, 4.22, 38.03], [2.84, 3.32, 37.59], [4.8, 3.32, 37.58], [2.27, 1.77, 36.93], [0.54, 1.78, 36.93], [1.41, 3.26, 36.56], [3.82, 4.23, 36.11], [2.96, 0.88, 35.74], [4.69, 0.87, 35.74], [2.39, 4.18, 35.08], [0.43, 4.17, 35.09], [3.82, 3.27, 34.65], [3.83, 1.66, 34.48], [0.41, 0.76, 34.05], [2.38, 0.76, 34.04], [4.69, 4.06, 33.39], [2.96, 4.07, 33.39], [3.83, 0.71, 33.01], [1.39, 1.68, 32.57], [0.54, 3.17, 32.19], [2.27, 3.16, 32.2], [4.81, 1.62, 31.54], [2.85, 1.62, 31.54], [1.4, 0.72, 31.1], [1.4, 3.95, 30.94], [2.85, 3.04, 30.5], [4.81, 3.04, 30.49], [2.27, 1.5, 29.85], [0.54, 1.51, 29.85], [1.41, 3.0, 29.47], [3.84, 3.93, 29.0], [2.96, 0.58, 28.68], [4.69, 0.58, 28.67], [2.39, 3.9, 27.99], [0.43, 3.93, 27.96], [3.85, 3.02, 27.48], [3.82, 1.42, 27.46], [0.49, 0.58, 27.01], [2.28, 0.52, 27.02], [4.72, 3.94, 26.22], [2.94, 3.86, 26.27], [3.73, 0.6, 26.0]], "largest_force_eV_per_A": 0.018}, "run_times": ["structure search with the learned potential PET-MAD and D3 (102 atoms): 316 s on 16 vCPUs (Intel Xeon).", "r²SCAN+rVV10 potentials and edges of a bulk crystal in our DFT code, 2 runs (12 atoms): 4 to 6 s each on 16 vCPUs (AMD EPYC).", "HSE06 band edges of a bulk crystal in our DFT code, 2 runs (12 atoms): 7 to 11 s each on 16 vCPUs (AMD EPYC, Intel Xeon).", "r²SCAN+rVV10 relaxation of a slab in our DFT code, 3 runs (42 to 102 atoms): 35 to 318 s each on 16 vCPUs (Intel Xeon).", "r²SCAN+rVV10 single point of a slab in our DFT code, 3 runs (42 to 102 atoms): 25 to 104 s each on 16 vCPUs (Intel Xeon)."]}